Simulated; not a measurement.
{"property": "local vibrational modes of a defect", "host": "β-Ga₂O₃", "formula": "Ga2O3", "defect": "N on a site of O paired with an interstitial H", "symbol": "N_O–H_i", "charge": "0", "space_group_of_the_host": "C2/m", "series": ["Local modes of an interstitial H paired with another defect, in β-Ga₂O₃", "Local modes of N_O–H_i in β-Ga₂O₃, by charge", "Local modes of N_O–H_i(0) across hosts"], "method": "Every value is calculated by DFT, and not measured, in the plane-wave PAW program VASP 6.6.1, and is in the meta-GGA r²SCAN unless it's under another method's name. The cell has 80 sites, on the lattice of r²SCAN in our DFT code, with one mean-value k-point, a cutoff of 500 eV and the PAW files Ga_d_GW, H_GW, N_GW_new and O_GW_new. Each run began with a rough one in PBEsol. The form and spin that it starts from were the lowest at this charge in HSE06, in a search of many sites, shapes and spins in our DFT code, on an earlier build, in which this charge is stable for some Fermi levels. That leaves out states whose carrier spreads into the host's bands. Such a search misses a lower form in about 4% of cases. r²SCAN relaxed that start, and moved each light atom (H#2 and N#1) by ±0.02 Å along three axes. The other force constants began as the perfect supercell's in r²SCAN, with guessed springs for new bonds. Those that a local mode needs were then calculated, by further moves along it, until at least 95% of it lay along calculated moves. That analysis is by our own code. To compare methods, the screened hybrid HSE06 and the GGAs PBEsol and RPBE were each set to relax the defect in that cell, and to move it there along the highest of those modes, up to three (only the highest of a degenerate set), allowing for a small change in their shape. All keep that one lattice. Each method's own would change its values. A stretch's anharmonic levels solve Schrödinger's equation on r²SCAN's curve along that mode alone. That leaves out its coupling to bends, rotation and the neighbours' own motion, which matters most for H between two atoms or in a strong hydrogen bond. There is no dispersion term, spin–orbit coupling, temperature or zero-point expansion of the lattice.", "lab_check": "For modes of H, r²SCAN passed a check against 43 measured lines, mostly stretches, in Si, Ge, III–V and II–VI compounds and oxides. Taking the anharmonic fundamental where one is given, it was 3.3% off on average and 12% at worst, and its changes between defects in one host were 15% off, with the right sign in all 61 that were over 3%. Ten of those stretches have only a harmonic value, which was 5% too high on average. With the same anharmonic shifts, HSE06 was about 4% off (mostly too high), PBEsol 6% (mostly too low) and RPBE 3%. For modes of heavier atoms, r²SCAN passed a check against 45 measured lines in semiconductors, with none in an oxide. It found no mode for one. Its harmonic values of the rest were 2.0% off on average and 9% at worst, and its changes between defects in one host were 8% off, with the right sign in 269 of the 270 that were over 3%. HSE06 was about 2% off, and PBEsol and RPBE 3 to 4% too low. Over both H and heavier atoms, 45 isotope shifts were 4.6% off. Most of the measured lines were read in abstracts, reviews and tables, and no mode in a gap of the host's bands was among them.", "known_error": "In 95 defects in oxides, nitrides and other crystals with wide gaps, a cell of about twice this size changed local modes by 0.5% on average and 2.6% at most, but for one that relaxed otherwise. A 2×2×2 k-mesh changed those of about 120 defects by 0.2% on average and 3% at most. Harder PAW files at 950 eV changed 115 defects' modes by 0.5% on average and 7% at most. Moving every atom changed three defects' by at most 0.2%. A mode near a band's edge can count as local in one cell and not in another, and one can be missed if it's weakly localised, above all in a gap, or if it lies mostly on a displaced neighbour. Under 1,000 cm⁻¹ HSE06's values, which come from its forces, are now and then rough. ", "definitions": "A local mode here lies outside the perfect crystal's phonon bands (over 1% above their top, or in a gap and 2.5% clear of them), and has at least 30% of its kinetic energy on the light atoms and their neighbours. The defect's other atoms may have modes of their own, which are given apart, and only where they were calculated and lie over 2% above the bands. The point group is that of the atoms within about 3 Å of the defect, to 0.05 Å. Modes that it makes degenerate are given as one, at their mean, since the cell's shape and its k-points can split them, and can lower the point group too. Wavenumbers are harmonic unless they're called anharmonic, and are for each element's commonest isotope. Whether a mode shows in infrared absorption or Raman scattering isn't calculated. A light atom's force constants and own wavenumbers are with every other atom held, along its three principal axes, and aren't lines of a spectrum. Its quartiles are those of the wavenumbers among which its kinetic energy along that axis is shared once all atoms move. Inside the host's bands these are rough, since they rest mostly on the perfect crystal's force constants, and are no sharp lines. A small v is a vacancy.", "structure_in_r²SCAN": {"shape": "One N lies on a 3-fold site of O, with 1 H at 1.03 Å and 3 Ga at 1.88 to 1.96 Å. One H lies between the sites, with 1 N at 1.03 Å and 1 O at 1.69 Å. Those two atoms are 1.03 Å apart.", "point_group": "Cs", "atoms_Å": {"N#1": "0.000 0.000 0.000", "H#2": "-0.201 -0.001 1.008", "Ga#3": "-0.994 -1.535 -0.446", "Ga#4": "-0.995 1.536 -0.444", "Ga#5": "1.952 0.001 0.146", "O#6": "-0.561 0.002 2.656"}, "largest_force_left_eV/Å": 0.009}, "electrons_in_r²SCAN": {"net_spin_μB": 0, "least_gap_within_one_spin_at_the_k_point_eV": 4.02, "energies_of_other_net_spins_above_it_unrelaxed_eV": {"2 μB": 3.99}}, "top_of_the_host's_phonon_bands_in_r²SCAN": "809 cm⁻¹, from the force constants of a perfect cell of 170 sites. Those lack the long-range field of the longest longitudinal optical waves, which may lie higher, or in a gap. Without that field a gap among the optical bands can also close, and a mode in it then isn't listed.", "local_modes": [{"r²SCAN_wavenumber_cm⁻¹": 3205, "degeneracy": 1, "lies": "296% above the host's phonon bands", "motion": "It mainly stretches N#1–H#2.", "shares_of_its_kinetic_energy": {"H#2": 0.94, "N#1": 0.06}, "moves_for_a_longest_of_1": {"N#1": "0.01 0.00 -0.07", "H#2": "-0.18 0.00 0.98"}, "changes_of_bonds_with_those_moves": {"N#1–H#2": 1.07}, "isotopes_in_r²SCAN": [{"change": "D in place of H at H#2", "wavenumber_cm⁻¹": 2338, "shift_cm⁻¹": -866.7, "ratio_of_H's_to_D's": 1.371}, {"change": "¹⁵N in place of ¹⁴N at N#1", "wavenumber_cm⁻¹": 3198, "shift_cm⁻¹": -6.6}], "anharmonic_in_r²SCAN": {"fundamental_cm⁻¹": 2974, "change_from_the_harmonic_%": -7.2, "first_overtone_cm⁻¹": 5694, "fundamental_with_D_cm⁻¹": 2217, "ratio_of_H's_to_D's": 1.341, "change_in_N#1–H#2_in_Å_and_energy_in_eV": ["-0.269 2.618", "-0.135 0.450", "0.000 0.000", "0.135 0.232", "0.269 0.676", "0.404 1.108", "0.538 1.451"], "notes": ["Of the terms that are left out, the neighbours' giving way to its mean pull would by itself lower it by roughly 1%."]}, "by_method_cm⁻¹": {"r²SCAN": 3205, "HSE06": 3257, "PBEsol": 3010, "RPBE": 3144}, "methods'_range_as_%_of_their_mean": 7.8}, {"r²SCAN_wavenumber_cm⁻¹": 1223, "degeneracy": 1, "lies": "51% above the host's phonon bands", "motion": "H#2 moves across its bond to N#1: a bend, or wag.", "shares_of_its_kinetic_energy": {"H#2": 0.94, "N#1": 0.05}, "moves_for_a_longest_of_1": {"N#1": "-0.06 0.00 0.00", "H#2": "0.98 0.05 0.19"}, "isotopes_in_r²SCAN": [{"change": "D in place of H at H#2", "wavenumber_cm⁻¹": 904, "shift_cm⁻¹": -319.1, "ratio_of_H's_to_D's": 1.353}, {"change": "¹⁵N in place of ¹⁴N at N#1", "wavenumber_cm⁻¹": 1222, "shift_cm⁻¹": -1.9}], "by_method_cm⁻¹": {"r²SCAN": 1223, "HSE06": 1226, "PBEsol": 1198, "RPBE": 1204}, "methods'_range_as_%_of_their_mean": 2.3}, {"r²SCAN_wavenumber_cm⁻¹": 1194, "degeneracy": 1, "lies": "48% above the host's phonon bands", "motion": "H#2 moves across its bond to N#1: a bend, or wag.", "shares_of_its_kinetic_energy": {"H#2": 0.94, "N#1": 0.05}, "moves_for_a_longest_of_1": {"N#1": "0.00 -0.06 0.00", "H#2": "-0.05 1.00 -0.01"}, "isotopes_in_r²SCAN": [{"change": "D in place of H at H#2", "wavenumber_cm⁻¹": 891, "shift_cm⁻¹": -302.8, "ratio_of_H's_to_D's": 1.34}, {"change": "¹⁵N in place of ¹⁴N at N#1", "wavenumber_cm⁻¹": 1192, "shift_cm⁻¹": -2.1}], "by_method_cm⁻¹": {"r²SCAN": 1194, "HSE06": 1217, "PBEsol": 1183, "RPBE": 1179}, "methods'_range_as_%_of_their_mean": 3.2}], "light_atoms_in_r²SCAN": [{"atom": "H#2", "neighbours_Å": {"N#1": 1.028}, "nearest_N_O_or_F_that_it_faces": "O#6, at 1.69 Å from it and 2.71 Å from N#1, with an angle of 179° at the H", "principal_axes": [{"axis": "-0.18 0.00 0.98", "force_constant_eV/Å²": 35.7, "own_wavenumber_cm⁻¹": 3105, "quartiles_cm⁻¹": [3200, 3200, 3200]}, {"axis": "-0.98 -0.05 -0.18", "force_constant_eV/Å²": 5.32, "own_wavenumber_cm⁻¹": 1198, "quartiles_cm⁻¹": [1220, 1220, 1220]}, {"axis": "-0.05 1.00 -0.01", "force_constant_eV/Å²": 5.06, "own_wavenumber_cm⁻¹": 1168, "quartiles_cm⁻¹": [1190, 1190, 1190]}], "harmonic_zero_point_energy_saved_by_D_meV": 97}, {"atom": "N#1", "neighbours_Å": {"H#2": 1.028, "Ga#3": 1.883, "Ga#4": 1.883, "Ga#5": 1.957}, "principal_axes": [{"axis": "-0.16 0.00 0.99", "force_constant_eV/Å²": 43.5, "own_wavenumber_cm⁻¹": 920, "quartiles_cm⁻¹": [400, 520, 530]}, {"axis": "0.03 1.00 0.01", "force_constant_eV/Å²": 27.3, "own_wavenumber_cm⁻¹": 728, "quartiles_cm⁻¹": [690, 740, 750]}, {"axis": "0.99 -0.03 0.16", "force_constant_eV/Å²": 26.1, "own_wavenumber_cm⁻¹": 712, "quartiles_cm⁻¹": [680, 720, 740]}]}], "bonds_by_method_Å": {"H#2···O#6": {"r²SCAN": 1.686, "HSE06": 1.673, "PBEsol": 1.647, "RPBE": 1.694}, "N#1–H#2": {"r²SCAN": 1.028, "HSE06": 1.026, "PBEsol": 1.048, "RPBE": 1.034}}, "host_crystal": {"primitive_cell_Å": ["0.0000 3.0398 0.0000", "-1.3888 0.0000 5.6410", "6.1283 -1.5199 0.0022"], "supercell_matrices": {"80 sites": [[-1, 1, -1], [2, 0, -1], [-3, -1, -1]]}}, "run_times": ["r²SCAN relaxation, force constants and local modes, in VASP, in the small cell (81 atoms): 2,351 s on 16 vCPUs (Intel Xeon).", "HSE06 relaxation and displacements, in VASP, in the small cell (81 atoms): 3,865 s on 32 vCPUs (AMD EPYC).", "PBEsol relaxation and displacements, in VASP, in the small cell (81 atoms): 635 s on 16 vCPUs (AMD EPYC).", "RPBE relaxation and displacements, in VASP, in the small cell (81 atoms): 538 s on 16 vCPUs (AMD EPYC).", "r²SCAN single point at another spin, in VASP, in the small cell (81 atoms): 176 s on 16 vCPUs (Intel Xeon)."]}